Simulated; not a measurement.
{"subject": "Diffusion of C along the Σ13 (510)[001] symmetric tilt boundary of Cu (fcc)", "series": ["Solutes and the host's own atoms diffusing along the Σ13 (510)[001] symmetric tilt boundary of Cu (fcc), in which the moving element changes", "Diffusion of C along grain boundaries of Cu (fcc), in which the boundary changes", "Diffusion of C along the Σ13 (510)[001] symmetric tilt boundary of metals, in which the host changes"], "method": "Plane-wave PAW r²SCAN, at a cutoff of 450 eV, with no spin–orbit coupling, zero-point energy, tunnelling or entropy. The periodic cell has 204 sites and one defect, 9.1 Å from its images. Its size is fixed, as are the atoms at its second boundary, 12.1 Å away. The perfect crystal's cell has 108 sites, and meshes that are about as dense. A learned potential proposed the defect's forms and the hops between them, some of several atoms at once, within about 4.5 Å of the boundary. An optimiser of ours then relaxed on r²SCAN's forces the forms that might be lowest, and the forms and saddles of the lowest routes, aiming at 0.03 eV/Å, on 4 k-points and with a Gaussian smearing of 0.25 eV. Those runs had no spin. Hops in which atoms pass from site to site in a ring round the cell were left out. Each relaxed hop was traced from end to end, in steps that move no atom by more than about 1 Å, so a short one may have no points but its ends and its top. No frequencies were calculated. Each energy is a single point on 25 k-points, with a search for lower electronic states, extrapolated from a smearing of 0.15 eV. There the program solves a few k-points and interpolates to the rest, and the search's trials take a coarser mesh. The other methods are such single points on r²SCAN's deciding structures, on 25 k-points, scaled to their own volume of Cu: PBEsol (390 eV, lengths × 0.9964) and RPBE (390 eV, lengths × 1.0269). Lengths, charges and moments are r²SCAN's. A route is a chain of hops that carries C on without end, at least partly along the named direction, and its migration barrier is its highest point over that defect's lowest form. Each activation energy counts from the lowest state in its own cell, so where the boundary binds the mover it can have a higher one than the crystal and still carry more. An activation energy adds the cost of forming that defect from the lowest state of C in the same cell, with the host's atoms taken from or given to the perfect crystal. C was made to travel only as an interstitial.", "known_errors": "In random cases without a gap, a second search, twice as hard and on another potential, changed the easiest direction's value by 0.03 eV on average (2% of the mean value), and by over 0.1 eV in 4 of 32, and the other direction's by 0.02 eV on average (1% of the mean value), and by over 0.1 eV in 3 of 32. In tests, mostly of metals' grain boundaries, a new search in a cell of about twice the area changed the easiest direction's value by 0.15 eV on average (8% of the mean value), and by over 0.1 eV in 7 of 12, and the other direction's by 0.13 eV on average (6% of the mean value), and by over 0.1 eV in 3 of 11. One ordered boundary or interface at 0 K isn't a real one, which is more disordered and has many routes.", "lab_check": "This sort missed its lab check, of activation energies in metals. Differences between guests in one metal were off by 0.41 eV, or 148% of their measured size. Differences between metals' self-diffusion were off by 0.50 eV, or 54% of their measured size. Most guests' measurements are of the triple product, which includes segregation, and were compared with the route's top over the guest in the perfect crystal. The median of three of our higher-energy boundaries stood for a polycrystal. Each was taken in its easiest direction, though a real polycrystal needs the harder ones too.", "clean_boundary": {"method": "r²SCAN", "crystal": "fcc", "sigma": 13, "disorientation_deg": 22.62, "energy_J_m2": 0.942, "excess_volume_A": 0.22, "work_of_separation_J_m2": 2.78, "roomiest_hole_radius_A": 2.04, "roomiest_hole_radius_in_the_bulk_A": 1.79, "repeat_in_coincidence_cells": 1, "found_by": "A search of 1,031 trials on interatomic potentials, ranked by the learned PET-MAD, varied the grains' slide, the boundary's number of atoms and its repeat, at the crystal's composition. r²SCAN relaxed the lowest candidates, and this is the lowest of those that ended soundly, or the simplest that ties with it. Another form lies within 3% of its energy."}, "in_the_perfect_crystal": [{"defect": "C on a site", "searched": {"PET-MAD": {"starts": 5, "forms": 1}, "r²SCAN": {"forms": 1}}, "forms": [{"form": "A", "C": {"neighbours_A": {"Cu": [1.89, 1.89, 1.89, 1.89, 2.04]}, "next_atom_beyond_those_A": 2.96, "Voronoi_volume_A3": 9.7, "from_the_nearest_Cu_site_A": 1.55, "Bader_charge_e": -0.89}, "over_the_lowest_form_eV": {"r²SCAN": 0.0}}], "lowest_form_over_the_lowest_state_of_C_here_eV": {"r²SCAN": 1.0, "PBEsol": 1.09, "RPBE": 0.93}}, {"defect": "C as an interstitial", "searched": {"PET-MAD": {"starts": 19, "forms": 1, "paths": 3}, "r²SCAN": {"forms": 1, "paths": 1}}, "forms": [{"form": "A", "C": {"neighbours_A": {"Cu": [1.9, 1.91, 1.91, 1.91, 1.91, 1.91]}, "next_atom_beyond_those_A": 3.13, "Voronoi_volume_A3": 6.9, "Bader_charge_e": -1.01}, "over_the_lowest_form_eV": {"r²SCAN": 0.0}}], "lowest_form_over_the_lowest_state_of_C_here_eV": {"r²SCAN": 0.0, "PBEsol": 0.0, "RPBE": 0.0}, "main_hops": [{"hop": 1, "between_forms": ["A", "A"], "atoms_that_move_A": [["C", 2.53]], "C_at_the_top": {"neighbours_A": {"Cu": [1.78, 1.78, 2.07, 2.07, 2.08, 2.08]}, "next_atom_beyond_those_A": 2.88, "Voronoi_volume_A3": 7.6, "Bader_charge_e": -0.94}, "top_over_its_two_ends_eV": {"r²SCAN": [1.16, 1.16]}, "top_over_the_lowest_form_eV": {"r²SCAN": 1.16}}], "lowest_route_in_any_direction": {"hops_in_a_repeat": 1, "repeat_A": 2.53, "highest_hop": 1, "migration_barrier_eV": {"r²SCAN": 1.16, "PBEsol": 1.2, "RPBE": 1.06}}}], "at_the_boundary": [{"defect": "C on a site", "searched": {"PET-MAD": {"starts": 31, "forms": 14}, "r²SCAN": {"forms": 2}}, "forms": [{"form": "A", "C": {"height_A": 0.01, "neighbours_A": {"Cu": [2.01, 2.01, 2.05, 2.05, 2.05, 2.05]}, "next_atom_beyond_those_A": 2.73, "Voronoi_volume_A3": 8.7, "from_the_nearest_Cu_site_A": 0.56, "Bader_charge_e": -0.93}, "over_the_lowest_form_eV": {"r²SCAN": 0.0}}, {"form": "B", "C": {"height_A": 1.42, "neighbours_A": {"Cu": [2.03, 2.07, 2.08, 2.13, 2.22, 2.23, 2.27, 2.27]}, "next_atom_beyond_those_A": 3.23, "Voronoi_volume_A3": 9.1, "from_the_nearest_Cu_site_A": 0.48, "Bader_charge_e": -0.98}, "host_atoms_well_off_their_sites": 1, "over_the_lowest_form_eV": {"r²SCAN": 0.06}}], "lowest_form_over_the_lowest_state_of_C_here_eV": {"r²SCAN": 0.7, "PBEsol": 0.65, "RPBE": 0.63}}, {"defect": "C as an interstitial", "searched": {"PET-MAD": {"starts": 86, "forms": 21, "paths": 101}, "r²SCAN": {"forms": 10, "paths": 10, "further_tops_looked_at": 3}}, "forms": [{"form": "A", "C": {"height_A": 0.09, "neighbours_A": {"Cu": [1.96, 1.96, 1.96, 1.96, 2.0, 2.17, 2.38]}, "next_atom_beyond_those_A": 3.39, "Voronoi_volume_A3": 7.8, "Bader_charge_e": -1.04}, "over_the_lowest_form_eV": {"r²SCAN": 0.0}}, {"form": "B", "C": {"height_A": 1.49, "neighbours_A": {"Cu": [1.94, 1.98, 2.05, 2.05, 2.11, 2.19, 2.2]}, "next_atom_beyond_those_A": 2.84, "Voronoi_volume_A3": 8.2, "Bader_charge_e": -0.99}, "over_the_lowest_form_eV": {"r²SCAN": 0.31}}, {"form": "C", "C": {"height_A": 0.01, "neighbours_A": {"Cu": [1.93, 1.93, 1.94, 1.97, 1.98, 1.99]}, "next_atom_beyond_those_A": 3.19, "Voronoi_volume_A3": 7.6, "Bader_charge_e": -1.02}, "over_the_lowest_form_eV": {"r²SCAN": 0.36}}, {"form": "D", "C": {"height_A": 1.78, "neighbours_A": {"Cu": [1.88, 1.89, 1.9, 1.91, 1.94, 2.06]}, "next_atom_beyond_those_A": 2.95, "Voronoi_volume_A3": 7.2, "Bader_charge_e": -1.02}, "over_the_lowest_form_eV": {"r²SCAN": 0.73}}, {"form": "E", "C": {"height_A": 3.57, "neighbours_A": {"Cu": [1.89, 1.91, 1.92, 1.92, 1.94, 2.03]}, "next_atom_beyond_those_A": 2.86, "Voronoi_volume_A3": 7.2, "Bader_charge_e": -1.0}, "over_the_lowest_form_eV": {"r²SCAN": 0.91}}, {"form": "F", "C": {"height_A": 1.6, "neighbours_A": {"Cu": [2.02, 2.07, 2.08, 2.17, 2.17, 2.28, 2.29, 2.33, 2.34]}, "next_atom_beyond_those_A": 3.06, "Voronoi_volume_A3": 8.3, "Bader_charge_e": -1.0}, "host_atoms_well_off_their_sites": 1, "over_the_lowest_form_eV": {"r²SCAN": 0.92}}, {"form": "G", "C": {"height_A": 1.62, "neighbours_A": {"Cu": [1.89, 1.91, 2.02, 2.06, 2.06, 2.21, 2.22]}, "next_atom_beyond_those_A": 3.01, "Voronoi_volume_A3": 8.2, "Bader_charge_e": -0.97}, "host_atoms_well_off_their_sites": 1, "over_the_lowest_form_eV": {"r²SCAN": 1.03}}, {"form": "H", "C": {"height_A": 1.57, "neighbours_A": {"Cu": [1.84, 1.85, 1.88, 1.89, 1.94, 1.97]}, "next_atom_beyond_those_A": 3.05, "Voronoi_volume_A3": 6.8, "Bader_charge_e": -1.01}, "over_the_lowest_form_eV": {"r²SCAN": 1.3}}], "lowest_form_over_the_lowest_state_of_C_here_eV": {"r²SCAN": 0.0, "PBEsol": 0.0, "RPBE": 0.0}, "main_hops": [{"hop": 1, "between_forms": ["A", "B"], "atoms_that_move_A": [["C", 2.26]], "C_at_the_top": {"height_A": 0.83, "neighbours_A": {"Cu": [1.88, 1.89, 1.93, 1.95, 2.18]}, "next_atom_beyond_those_A": 2.67, "Voronoi_volume_A3": 8.8, "Bader_charge_e": -0.92}, "top_over_its_two_ends_eV": {"r²SCAN": [0.62, 0.31]}, "top_over_the_lowest_form_eV": {"r²SCAN": 0.62}}, {"hop": 2, "between_forms": ["H", "G"], "atoms_that_move_A": [["C", 1.02], ["Cu", 0.89]], "C_at_the_top": {"height_A": 1.54, "neighbours_A": {"Cu": [1.85, 1.85, 1.89, 1.89, 1.91, 2.18]}, "next_atom_beyond_those_A": 2.83, "Voronoi_volume_A3": 7.2, "Bader_charge_e": -0.98}, "top_over_its_two_ends_eV": {"r²SCAN": [0.02, 0.28]}, "top_over_the_lowest_form_eV": {"r²SCAN": 1.32}}, {"hop": 3, "between_forms": ["C", "D"], "atoms_that_move_A": [["C", 2.55]], "C_at_the_top": {"height_A": 1.03, "neighbours_A": {"Cu": [1.83, 1.84, 2.0, 2.07, 2.09, 2.22]}, "next_atom_beyond_those_A": 2.6, "Voronoi_volume_A3": 8.0, "Bader_charge_e": -0.96}, "top_over_its_two_ends_eV": {"r²SCAN": [0.96, 0.59]}, "top_over_the_lowest_form_eV": {"r²SCAN": 1.32}}, {"hop": 4, "between_forms": ["H", "F"], "atoms_that_move_A": [["C", 1.95], ["Cu", 1.36]], "C_at_the_top": {"height_A": 1.83, "neighbours_A": {"Cu": [1.87, 1.89, 1.92, 1.93, 2.03, 2.3]}, "next_atom_beyond_those_A": 2.7, "Voronoi_volume_A3": 7.9, "Bader_charge_e": -0.93}, "top_over_its_two_ends_eV": {"r²SCAN": [0.19, 0.57]}, "top_over_the_lowest_form_eV": {"r²SCAN": 1.49}}, {"hop": 5, "between_forms": ["D", "E"], "atoms_that_move_A": [["C", 2.57]], "C_at_the_top": {"height_A": 2.5, "neighbours_A": {"Cu": [1.84, 1.84, 1.91, 1.92]}, "next_atom_beyond_those_A": 2.23, "Voronoi_volume_A3": 7.9, "Bader_charge_e": -0.95}, "top_over_its_two_ends_eV": {"r²SCAN": [0.76, 0.59]}, "top_over_the_lowest_form_eV": {"r²SCAN": 1.5}}], "lowest_route_along_[001]": {"hops_in_a_repeat": 2, "repeat_A": {"[001]": 3.58, "[1-50]": 0.0}, "highest_hop": 1, "migration_barrier_eV": {"r²SCAN": 0.62, "PBEsol": 0.63, "RPBE": 0.53}}, "lowest_route_along_[1-50]": {"hops_in_a_repeat": 9, "repeat_A": {"[001]": 7.15, "[1-50]": 9.12}, "highest_hop": 5, "migration_barrier_eV": {"r²SCAN": 1.5, "PBEsol": 1.51, "RPBE": 1.24}}}], "result": {"in the perfect crystal": {"carried_in_r²SCAN_by": "C as an interstitial", "activation_energy_eV": {"r²SCAN": 1.16, "PBEsol": 1.2, "RPBE": 1.06}}, "along [001]": {"carried_in_r²SCAN_by": "C as an interstitial", "activation_energy_eV": {"r²SCAN": 0.62, "PBEsol": 0.63, "RPBE": 0.53}}, "along [1-50]": {"carried_in_r²SCAN_by": "C as an interstitial", "activation_energy_eV": {"r²SCAN": 1.5, "PBEsol": 1.51, "RPBE": 1.24}}, "segregation_energy_eV_negative_if_bound": {"r²SCAN": -1.01, "PBEsol": -0.99, "RPBE": -0.75}, "easiest_top_over_the_lowest_state_in_the_perfect_crystal_eV": {"r²SCAN": -0.39, "PBEsol": -0.35, "RPBE": -0.22}, "easiest_direction_less_the_perfect_crystal_eV": {"r²SCAN": -0.54, "PBEsol": -0.56, "RPBE": -0.53}, "agreement": "The methods agree on the sign. In r²SCAN, PBEsol and RPBE the activation energy is lower along the boundary. They span 0.03 eV, or 5% of the largest.", "with_the_segregation_energy_counted": {"about": "That difference plus the segregation energy is the change in the activation energy of the flux of C, while it's dilute and in equilibrium with the perfect crystal. A strongly bound one soon fills its sites, and then gains less.", "easiest_direction_less_the_perfect_crystal_eV": {"r²SCAN": -1.55, "PBEsol": -1.55, "RPBE": -1.28}, "agreement": "The methods agree on the sign. In r²SCAN, PBEsol and RPBE that flux has a lower activation energy along the boundary. They span 0.27 eV, or 17% of the largest."}, "log10_rates": {"about": "The common logarithm of (kT/h) exp(−E/kT), per second, with that activation energy as E. The prefactor is assumed, and entropies and correlation are left out, so it may be off by a few powers of ten.", "at_100_C": {"easiest direction": {"r²SCAN": 4.5, "PBEsol": 4.4, "RPBE": 5.7, "spread": 1.3}, "perfect crystal": {"r²SCAN": -2.8, "PBEsol": -3.3, "RPBE": -1.4, "spread": 1.9}}, "at_400_C": {"easiest direction": {"r²SCAN": 8.5, "PBEsol": 8.4, "RPBE": 9.2, "spread": 0.8}, "perfect crystal": {"r²SCAN": 4.5, "PBEsol": 4.2, "RPBE": 5.2, "spread": 1.0}}}}, "structures": {"of": "C as an interstitial, at the boundary, relaxed in r²SCAN", "cell_A": [[10.727, 0.0, 0.0], [0.0, 9.1162, 0.0], [0.0, 0.0, 24.288]], "boundary_at_z_A": 12.14, "symbols": "Cu Cu Cu Cu Cu Cu Cu Cu Cu Cu Cu Cu Cu Cu Cu Cu Cu Cu Cu Cu Cu Cu Cu Cu Cu Cu Cu Cu Cu Cu Cu Cu Cu Cu Cu Cu Cu Cu Cu Cu Cu Cu Cu Cu Cu Cu Cu Cu Cu Cu Cu Cu Cu Cu Cu Cu Cu Cu Cu Cu Cu Cu Cu Cu Cu Cu Cu Cu Cu Cu Cu Cu Cu Cu Cu Cu Cu Cu Cu Cu Cu Cu Cu Cu Cu Cu Cu Cu Cu Cu Cu Cu Cu Cu Cu Cu Cu Cu Cu Cu Cu Cu Cu Cu Cu Cu Cu Cu Cu Cu Cu Cu Cu Cu Cu Cu Cu Cu Cu Cu Cu Cu Cu Cu Cu Cu Cu Cu Cu Cu Cu Cu Cu Cu Cu Cu Cu Cu Cu Cu Cu Cu Cu Cu Cu Cu Cu Cu Cu Cu Cu Cu Cu Cu Cu Cu Cu Cu Cu Cu Cu Cu Cu Cu Cu Cu Cu Cu Cu Cu Cu Cu Cu Cu Cu Cu Cu Cu Cu Cu Cu Cu Cu Cu Cu Cu Cu Cu Cu Cu Cu Cu Cu Cu Cu Cu Cu Cu Cu Cu Cu Cu Cu Cu C", "lowest_form_A": [[2.68, 0.61, 0.0], [0.89, 7.96, 0.0], [2.68, 6.13, 0.0], [0.89, 4.29, 0.0], [2.68, 2.72, 1.16], [0.89, 0.92, 1.52], [2.68, 8.12, 1.77], [0.89, 6.4, 1.9], [0.89, 6.4, 22.39], [2.68, 8.12, 22.52], [0.89, 0.92, 22.77], [2.68, 2.72, 23.13], [6.26, 0.61, 0.0], [4.47, 7.96, 0.0], [6.26, 6.13, 0.0], [4.47, 4.29, 0.0], [6.26, 2.72, 1.16], [4.47, 0.92, 1.52], [6.26, 8.12, 1.77], [4.47, 6.4, 1.9], [4.47, 6.4, 22.39], [6.26, 8.12, 22.52], [4.47, 0.92, 22.77], [6.26, 2.72, 23.13], [9.83, 0.61, 0.0], [8.04, 7.96, 0.0], [9.83, 6.13, 0.0], [8.04, 4.29, 0.0], [9.83, 2.72, 1.16], [8.04, 0.92, 1.52], [9.83, 8.12, 1.77], [8.04, 6.4, 1.9], [8.04, 6.4, 22.39], [9.83, 8.12, 22.52], [8.04, 0.92, 22.77], [9.83, 2.72, 23.13], [2.68, 4.81, 2.24], [0.9, 3.08, 2.74], [2.68, 1.22, 3.15], [0.9, 8.52, 3.49], [2.68, 6.79, 3.81], [0.9, 5.12, 4.11], [2.68, 3.39, 4.44], [0.9, 1.59, 4.82], [2.68, 8.92, 5.2], [0.9, 7.16, 5.59], [2.68, 5.42, 5.92], [0.9, 3.7, 6.22], [2.69, 1.96, 6.54], [0.9, 0.21, 6.92], [2.69, 7.53, 7.3], [0.9, 5.72, 7.7], [2.69, 4.0, 8.04], [0.9, 2.34, 8.34], [2.69, 0.6, 8.64], [0.9, 7.92, 8.96], [2.7, 6.06, 9.36], [0.9, 4.3, 9.96], [2.72, 2.68, 10.22], [0.9, 0.99, 10.37], [2.7, 8.22, 10.61], [0.9, 6.48, 10.94], [0.9, 8.55, 12.15], [2.71, 1.14, 12.15], [0.9, 2.91, 12.16], [2.85, 4.76, 12.23], [0.91, 6.43, 13.31], [2.7, 8.2, 13.67], [0.9, 0.99, 13.93], [2.72, 2.68, 14.08], [0.9, 4.29, 14.37], [2.71, 6.04, 14.9], [0.9, 7.9, 15.3], [2.69, 0.59, 15.65], [0.9, 2.33, 15.96], [2.69, 3.99, 16.26], [0.9, 5.72, 16.58], [2.68, 7.52, 16.98], [0.9, 0.2, 17.36], [2.68, 1.95, 17.75], [0.9, 3.69, 18.07], [2.68, 5.42, 18.37], [0.9, 7.15, 18.7], [2.68, 8.91, 19.08], [0.9, 1.58, 19.47], [2.68, 3.38, 19.84], [0.9, 5.12, 20.18], [2.68, 6.78, 20.48], [0.9, 8.51, 20.8], [2.68, 1.21, 21.14], [0.89, 3.08, 21.55], [2.68, 4.81, 22.05], [6.26, 4.81, 2.24], [4.47, 3.08, 2.74], [6.26, 1.21, 3.15], [4.47, 8.51, 3.48], [6.26, 6.79, 3.8], [4.47, 5.12, 4.11], [6.26, 3.38, 4.44], [4.47, 1.59, 4.82], [6.26, 8.92, 5.2], [4.47, 7.16, 5.58], [6.26, 5.42, 5.92], [4.47, 3.69, 6.21], [6.26, 1.96, 6.54], [4.48, 0.2, 6.92], [6.26, 7.53, 7.3], [4.48, 5.73, 7.68], [6.26, 3.99, 8.02], [4.48, 2.33, 8.33], [6.26, 0.59, 8.64], [4.48, 7.9, 8.98], [6.26, 6.03, 9.38], [4.49, 4.3, 9.9], [6.27, 2.7, 10.22], [4.49, 0.97, 10.36], [6.27, 8.19, 10.62], [4.49, 6.4, 10.98], [4.48, 8.5, 12.15], [6.27, 1.12, 12.15], [4.54, 2.94, 12.15], [6.26, 4.82, 12.11], [4.53, 6.4, 13.31], [6.26, 8.2, 13.68], [4.49, 0.96, 13.93], [6.27, 2.68, 14.07], [4.5, 4.3, 14.39], [6.26, 6.04, 14.94], [4.48, 7.89, 15.32], [6.26, 0.59, 15.66], [4.48, 2.32, 15.97], [6.26, 3.99, 16.27], [4.47, 5.72, 16.62], [6.26, 7.52, 16.99], [4.47, 0.2, 17.37], [6.26, 1.95, 17.75], [4.47, 3.69, 18.08], [6.26, 5.42, 18.37], [4.47, 7.16, 18.71], [6.26, 8.91, 19.09], [4.47, 1.58, 19.47], [6.26, 3.38, 19.85], [4.47, 5.12, 20.18], [6.26, 6.78, 20.48], [4.47, 8.51, 20.81], [6.26, 1.21, 21.14], [4.47, 3.08, 21.54], [6.26, 4.81, 22.05], [9.83, 4.81, 2.24], [8.05, 3.08, 2.74], [9.83, 1.22, 3.15], [8.05, 8.51, 3.48], [9.83, 6.79, 3.81], [8.05, 5.12, 4.11], [9.84, 3.38, 4.44], [8.05, 1.59, 4.82], [9.84, 8.92, 5.2], [8.05, 7.16, 5.58], [9.84, 5.42, 5.92], [8.05, 3.69, 6.21], [9.84, 1.96, 6.54], [8.05, 0.2, 6.92], [9.84, 7.53, 7.3], [8.05, 5.73, 7.68], [9.84, 4.0, 8.04], [8.05, 2.33, 8.33], [9.84, 0.6, 8.64], [8.05, 7.9, 8.98], [9.82, 6.06, 9.36], [8.04, 4.3, 9.9], [9.82, 2.68, 10.21], [8.04, 0.97, 10.36], [9.84, 8.22, 10.61], [8.04, 6.39, 10.99], [8.05, 8.5, 12.15], [9.82, 1.14, 12.15], [8.0, 2.94, 12.14], [9.68, 4.78, 12.28], [8.0, 6.4, 13.31], [9.83, 8.19, 13.67], [8.04, 0.96, 13.93], [9.81, 2.68, 14.08], [8.03, 4.3, 14.39], [9.82, 6.03, 14.9], [8.05, 7.89, 15.32], [9.84, 0.59, 15.65], [8.05, 2.32, 15.97], [9.84, 3.99, 16.26], [8.06, 5.72, 16.61], [9.84, 7.52, 16.98], [8.05, 0.2, 17.37], [9.84, 1.95, 17.75], [8.05, 3.69, 18.08], [9.84, 5.42, 18.37], [8.05, 7.16, 18.71], [9.84, 8.91, 19.08], [8.05, 1.58, 19.47], [9.84, 3.38, 19.85], [8.05, 5.12, 20.18], [9.84, 6.78, 20.48], [8.05, 8.51, 20.81], [9.84, 1.21, 21.14], [8.05, 3.08, 21.55], [9.83, 4.81, 22.05], [0.9, 4.87, 12.06]], "top_of_the_easiest_route_A": [[2.68, 0.61, 0.0], [0.89, 7.96, 0.0], [2.68, 6.13, 0.0], [0.89, 4.29, 0.0], [2.68, 2.72, 1.16], [0.89, 0.92, 1.52], [2.68, 8.12, 1.77], [0.89, 6.4, 1.9], [0.89, 6.4, 22.39], [2.68, 8.12, 22.52], [0.89, 0.92, 22.77], [2.68, 2.72, 23.13], [6.26, 0.61, 0.0], [4.47, 7.96, 0.0], [6.26, 6.13, 0.0], [4.47, 4.29, 0.0], [6.26, 2.72, 1.16], [4.47, 0.92, 1.52], [6.26, 8.12, 1.77], [4.47, 6.4, 1.9], [4.47, 6.4, 22.39], [6.26, 8.12, 22.52], [4.47, 0.92, 22.77], [6.26, 2.72, 23.13], [9.83, 0.61, 0.0], [8.04, 7.96, 0.0], [9.83, 6.13, 0.0], [8.04, 4.29, 0.0], [9.83, 2.72, 1.16], [8.04, 0.92, 1.52], [9.83, 8.12, 1.77], [8.04, 6.4, 1.9], [8.04, 6.4, 22.39], [9.83, 8.12, 22.52], [8.04, 0.92, 22.77], [9.83, 2.72, 23.13], [2.68, 4.81, 2.24], [0.89, 3.08, 2.74], [2.68, 1.21, 3.15], [0.9, 8.52, 3.48], [2.68, 6.78, 3.8], [0.89, 5.11, 4.1], [2.68, 3.38, 4.44], [0.89, 1.58, 4.82], [2.69, 8.91, 5.2], [0.9, 7.17, 5.56], [2.69, 5.42, 5.91], [0.89, 3.69, 6.2], [2.69, 1.94, 6.54], [0.9, 0.18, 6.92], [2.69, 7.53, 7.31], [0.88, 5.76, 7.6], [2.69, 3.98, 7.99], [0.88, 2.28, 8.29], [2.68, 0.61, 8.66], [0.9, 7.89, 8.98], [2.68, 6.03, 9.36], [0.74, 4.32, 9.6], [2.61, 2.89, 10.36], [0.92, 0.97, 10.37], [2.69, 8.2, 10.62], [0.87, 6.33, 10.99], [0.91, 8.48, 12.14], [2.7, 1.14, 12.17], [0.87, 2.94, 12.25], [2.88, 4.82, 12.57], [0.92, 6.41, 13.35], [2.72, 8.18, 13.68], [0.91, 0.96, 13.93], [2.72, 2.68, 14.12], [0.91, 4.3, 14.48], [2.74, 6.04, 14.92], [0.92, 7.89, 15.32], [2.71, 0.58, 15.65], [0.91, 2.3, 15.98], [2.71, 3.99, 16.29], [0.91, 5.73, 16.61], [2.7, 7.52, 16.99], [0.91, 0.19, 17.37], [2.7, 1.94, 17.75], [0.91, 3.69, 18.08], [2.7, 5.42, 18.38], [0.91, 7.15, 18.71], [2.69, 8.91, 19.09], [0.9, 1.58, 19.47], [2.69, 3.38, 19.85], [0.9, 5.11, 20.19], [2.69, 6.78, 20.49], [0.9, 8.51, 20.81], [2.68, 1.21, 21.14], [0.9, 3.08, 21.55], [2.68, 4.81, 22.05], [6.26, 4.81, 2.24], [4.47, 3.08, 2.74], [6.25, 1.21, 3.15], [4.47, 8.51, 3.48], [6.25, 6.78, 3.8], [4.47, 5.11, 4.1], [6.25, 3.37, 4.43], [4.47, 1.58, 4.82], [6.25, 8.91, 5.2], [4.47, 7.16, 5.58], [6.25, 5.42, 5.91], [4.47, 3.68, 6.21], [6.25, 1.94, 6.55], [4.47, 0.19, 6.94], [6.25, 7.53, 7.32], [4.48, 5.72, 7.69], [6.27, 3.99, 8.02], [4.46, 2.33, 8.34], [6.24, 0.59, 8.68], [4.47, 7.89, 9.01], [6.28, 6.03, 9.42], [4.53, 4.29, 9.87], [6.29, 2.7, 10.24], [4.43, 1.05, 10.39], [6.27, 8.18, 10.64], [4.46, 6.37, 11.01], [4.49, 8.51, 12.14], [6.28, 1.13, 12.14], [4.54, 2.96, 12.17], [6.29, 4.82, 12.08], [4.6, 6.42, 13.34], [6.28, 8.22, 13.69], [4.5, 0.97, 13.93], [6.29, 2.68, 14.07], [4.54, 4.31, 14.44], [6.3, 6.05, 14.97], [4.5, 7.9, 15.34], [6.28, 0.59, 15.66], [4.5, 2.31, 15.98], [6.29, 3.98, 16.28], [4.5, 5.73, 16.64], [6.28, 7.53, 17.01], [4.49, 0.2, 17.39], [6.28, 1.94, 17.76], [4.49, 3.68, 18.09], [6.28, 5.41, 18.39], [4.48, 7.16, 18.72], [6.27, 8.91, 19.1], [4.48, 1.58, 19.48], [6.26, 3.38, 19.86], [4.48, 5.11, 20.19], [6.27, 6.78, 20.49], [4.47, 8.51, 20.81], [6.26, 1.21, 21.14], [4.47, 3.08, 21.55], [6.26, 4.81, 22.05], [9.83, 4.81, 2.24], [8.04, 3.08, 2.74], [9.83, 1.22, 3.15], [8.04, 8.51, 3.48], [9.83, 6.79, 3.79], [8.03, 5.12, 4.1], [9.83, 3.38, 4.44], [8.03, 1.58, 4.82], [9.83, 8.91, 5.19], [8.03, 7.16, 5.57], [9.81, 5.43, 5.88], [8.02, 3.68, 6.19], [9.82, 1.93, 6.53], [8.03, 0.19, 6.92], [9.82, 7.54, 7.28], [8.02, 5.74, 7.66], [9.77, 3.99, 7.94], [8.04, 2.3, 8.33], [9.83, 0.57, 8.64], [8.04, 7.89, 8.99], [9.8, 6.09, 9.3], [8.07, 4.29, 9.86], [9.82, 2.65, 10.2], [8.06, 0.96, 10.38], [9.85, 8.18, 10.63], [8.11, 6.37, 11.0], [8.06, 8.49, 12.15], [9.85, 1.13, 12.16], [8.07, 2.97, 12.14], [9.81, 4.81, 12.4], [8.02, 6.39, 13.32], [9.85, 8.17, 13.67], [8.06, 0.96, 13.93], [9.84, 2.69, 14.09], [8.06, 4.29, 14.4], [9.83, 6.02, 14.9], [8.07, 7.89, 15.33], [9.85, 0.57, 15.65], [8.07, 2.31, 15.97], [9.85, 3.98, 16.28], [8.08, 5.72, 16.64], [9.85, 7.52, 16.99], [8.06, 0.19, 17.38], [9.85, 1.94, 17.75], [8.06, 3.68, 18.09], [9.86, 5.41, 18.38], [8.06, 7.16, 18.72], [9.85, 8.91, 19.09], [8.06, 1.58, 19.48], [9.84, 3.38, 19.85], [8.06, 5.11, 20.19], [9.84, 6.78, 20.49], [8.05, 8.51, 20.81], [9.84, 1.21, 21.14], [8.05, 3.08, 21.55], [9.84, 4.81, 22.05], [1.5, 4.51, 11.31]]}, "run_times": ["search for forms and paths on the learned potential PET-MAD, 10 runs (108 to 205 atoms): 3 to 486 s each on 8 vCPUs (AMD EPYC, Intel Xeon).", "search for forms and paths on the learned potential PET-MAD (205 atoms): 2,668 s on 16 vCPUs (AMD EPYC).", "force constants on the learned potential PET-MAD, from which DFT's optimiser starts, 8 runs (204 to 205 atoms): 74 to 313 s each on 8 vCPUs (AMD EPYC, Intel Xeon).", "r²SCAN relaxations of forms, paths and saddles in the DFT code, 9 runs (204 to 205 atoms): 13 to 74 s each on one H100.", "r²SCAN single point, with a search for lower electronic states, in the DFT code, 18 runs (108 to 205 atoms): 36 to 61 s each on one H100.", "PBEsol stresses of the perfect crystal, for its lattice, in the DFT code (1 atoms): 4 s on 16 vCPUs (AMD EPYC).", "PBEsol single point, with a search for lower electronic states, in the DFT code, 5 runs (204 to 205 atoms): 33 to 34 s each on one H100.", "RPBE stresses of the perfect crystal, for its lattice, in the DFT code (1 atoms): 5 s on 16 vCPUs (AMD EPYC).", "RPBE single point, with a search for lower electronic states, in the DFT code, 5 runs (204 to 205 atoms): 34 to 38 s each on one H100.", "r²SCAN single point, with a search for lower electronic states, in the DFT code (204 atoms): 47 s on one H200.", "PBEsol single point, with a search for lower electronic states, in the DFT code (204 atoms): 585 s on 16 vCPUs (AMD EPYC).", "RPBE single point, with a search for lower electronic states, in the DFT code (204 atoms): 635 s on 16 vCPUs (AMD EPYC).", "r²SCAN relaxations of forms, paths and saddles in the DFT code, 3 runs (108 to 109 atoms): 204 to 756 s each on 8 vCPUs (AMD EPYC, Intel Xeon).", "PBEsol single point, with a search for lower electronic states, in the DFT code, 4 runs (108 to 109 atoms): 364 to 705 s each on 8 vCPUs (AMD EPYC, AMD EPYC 9755, Intel Xeon).", "RPBE single point, with a search for lower electronic states, in the DFT code, 4 runs (108 to 109 atoms): 389 to 786 s each on 8 vCPUs (AMD EPYC, AMD EPYC 9755).", "r²SCAN single point, with a search for lower electronic states, in the DFT code (108 atoms): 371 s on 16 vCPUs (AMD EPYC)."]}